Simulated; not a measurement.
{"material": "Fm-3m PbS(110) on P2₁/c Pb₂O₃(10-1)", "family": "junctions of semiconductors and insulators", "design": {"substrate": "Pb2O3", "film": "PbS", "fit": 1}, "method": "One abrupt interface between two stoichiometric slabs in vacuum, at 0 K, with the film strained to the substrate. Indices are on the axes of each space group's standard setting. Each crystal was relaxed beforehand in r²SCAN+rVV10 in VASP. The learned potential PET-MAD ranked its faces and endings, and with D3 chose the arrangement, and but for magnetic metals and some other magnets set the film's thinning and inner displacements and each slab's far face, which DFT holds as they are. r²SCAN+rVV10 in our DFT code (PAW, 480 eV, dipole correction) relaxed up to 6 Å on each side of the interface, and the same atoms of each slab alone, for up to three pairs of endings. The values are those of the pair with the highest work of separation less the cost of its two cuts, which is the potential's less what the bare slabs gain in DFT. Band edges are those of the unstrained bulk crystals in HSE06, plus any spin–orbit shift, lined up by the atoms' potentials in each slab's middle, and followed to the interface along any field there. The spin–orbit shifts of Pb₂O₃ and PbS are HSE06's own, on that build. They're how far the whole zone's edges move, against the mean potential, when the coupling is turned on.", "check_against_measurements": {"summary": "The valence offsets were compared with published measurements on 103 pairs, whatever face was measured, and the conduction offsets on 40, many of them derived from measured gaps. They were 0.91 and 0.93 eV off (root mean square). Half of the valence offsets were within 0.38 eV, but 19 missed by over 1 eV, and the worst by 3.9 eV. Sorted afterwards, those with a face that is said to be made neutral by a partly filled plane, or with a warning of a field, did no better than predicting no change, and those with a gap of over 6 eV were about 1.2 eV off. The work and the dipole are unchecked. About a fifth of the library was added after this comparison: most of its magnets, ordered alloys and semimetals, every crystal of over 24 atoms, and those with Pr, Nd or a noble gas.", "properties": {"valence offset": {"bar": "missed, with a mean error in a change of 0.92 eV, against a bar of 0.35 and 1.76 for predicting no change", "least_change_taken_as_resolved": "0.95 eV"}, "conduction offset": {"bar": "missed, with a mean error in a change of 0.70 eV, against a bar of 0.35 and 1.42 for predicting no change", "least_change_taken_as_resolved": "0.95 eV"}}}, "known_limit": "Our DFT code often warns that a k-mesh, which is shifted off Γ, lacks the crystal's symmetry. For 107 bulk crystals with that warning, the HSE06 gaps were within 0.1 eV of VASP's. Its effect on the slabs is untested.", "warnings": ["Nothing tests how far the two crystals would react in time, or whether this interface could be grown. Other faces, endings or oxygen contents can give very different values."], "caution": "Some of these results are doubtful; see the notes after them.", "substrate": {"formula": "Pb2O3", "space_group": "P2_1/c", "lattice_lengths_A": [7.562, 5.659, 7.824], "face": "(10-1)", "cells_in_the_ending": 1, "outer_planes_before_relaxing": "O, O₂ at 0.5 Å, Pb₂ at 1.1 Å, Pb₂ at 1.5 Å", "on_the_relaxed_bare_face": "each element's outermost atom lies at a depth of 0.0 Å for O and 0.9 Å for Pb", "hse06_gap_eV": 1.97, "r2scan_rvv10_gap_without_spin_orbit_coupling_eV": 1.41, "spin_orbit_coupling_included": true, "bare_ionisation_energy_eV": 6.59, "bare_electron_affinity_eV": 4.61}, "film": {"formula": "PbS", "space_group": "Fm-3m", "lattice_lengths_A": [5.944, 5.944, 5.944], "face": "(110)", "cells_in_the_ending": 1, "outer_planes_before_relaxing": "PbS, PbS at 2.1 Å", "on_the_relaxed_bare_face": "each element's outermost atom lies at a depth of 0.0 Å for Pb and 0.1 Å for S", "note": "The lattice lengths are the unstrained crystal's, and the bare levels the strained film's.", "hse06_gap_eV": 0.3, "r2scan_rvv10_gap_without_spin_orbit_coupling_eV": 0.59, "spin_orbit_coupling_included": true, "bare_ionisation_energy_eV": 4.4, "bare_electron_affinity_eV": 4.1}, "fit": "2 cells of PbS(110) on 1 of Pb₂O₃(10-1), with [001] along [010], in 48.0 Å² and 114 atoms; the film is strained by +1.0% and −4.8% in the plane and +0.4% along its normal", "values": {"valence_offset_eV": 1.82, "conduction_offset_eV": 0.14, "work_of_separation_J_per_m2": 0.89, "shortest_distance_across_A": 2.42, "interface_dipole_eV": -0.37, "alignment": "between types I and II, as the two conduction edges are nearly level"}, "standard_errors": {"valence_offset_eV": 0.2, "conduction_offset_eV": 0.2, "interface_dipole_eV": 0.2}, "definitions": {"valence_offset_eV": "The film's valence edge less the substrate's.", "conduction_offset_eV": "The film's conduction edge less the substrate's.", "work_of_separation_J_per_m2": "The energy to part the interface into two relaxed slabs, with the film still strained.", "shortest_distance_across_A": "The shortest distance between an atom of the substrate and one of the film.", "interface_dipole_eV": "How far joining raises the film's levels against the substrate's, from where a common vacuum level puts them.", "standard_errors": "Rough allowances for tied endings, a field in a slab, charge in r²SCAN's bands or a semimetal's gap on the k-mesh. They aren't statistical, and leave out the method's own error."}, "search": ["the learned potential PET-MAD, with D3's dispersion, relaxed 32 placings, and has a work of separation of 1.03 J/m² for this one", "Pb₂O₃ ends, before relaxing and in one cell of its face, in O, O₂ at 0.5 Å, Pb₂ at 1.1 Å, Pb₂ at 1.5 Å", "PbS ends, before relaxing and in one cell of its face, in PbS, PbS at 2.1 Å"], "other_endings": [], "bonding": "shortest distance across 2.42 Å (Pb–O, the film's atom first); contacts within 1.17 times their covalent radii and 0.7 Å of both atoms' shortest: Pb–O 4.2 per nm² at 2.42 Å, S–Pb 2.1 per nm² at 2.62 Å", "structure": {"cell_A": [[5.659, 0.0, 0.0], [0.0, 8.49, 0.0], [0.0, 0.0, 57.6]], "symbols": "O O O Pb Pb Pb Pb O O O O O O Pb Pb Pb Pb O O O O O O Pb Pb Pb Pb O O O O O O Pb Pb Pb Pb O O O O O O Pb Pb Pb Pb O O O O O O Pb Pb Pb Pb O O O O O O Pb Pb Pb Pb O O O Pb S Pb S Pb S Pb S Pb S Pb S Pb S Pb S Pb S Pb S Pb S Pb S Pb S Pb S Pb S Pb S Pb S Pb S Pb S Pb S Pb S Pb S", "substrate_atoms": 70, "positions_from_the_learned_potential_A": [[2.23, 5.74, 6.65], [4.98, 4.03, 6.88], [2.04, 2.29, 7.2], [4.13, 1.86, 7.6], [4.07, 5.79, 7.67], [1.28, 4.14, 7.77], [1.31, 7.99, 7.75], [3.53, 7.78, 8.27], [0.3, 6.04, 8.67], [3.04, 4.65, 9.17], [0.34, 3.17, 9.56], [3.41, 1.76, 9.92], [0.76, 0.1, 10.04], [4.25, 8.08, 10.62], [4.23, 3.64, 10.73], [1.45, 1.86, 10.99], [1.47, 5.86, 11.07], [4.93, 5.43, 11.58], [2.31, 3.71, 11.77], [5.28, 2.35, 12.18], [2.45, 0.83, 12.73], [5.14, 7.97, 13.15], [2.11, 6.28, 13.4], [4.3, 5.81, 13.86], [4.27, 1.36, 13.88], [1.39, 8.08, 14.24], [1.36, 3.63, 14.27], [3.55, 3.16, 14.73], [0.52, 1.46, 14.97], [3.21, 0.11, 15.39], [0.38, 7.08, 15.94], [3.35, 5.73, 16.36], [0.72, 4.04, 16.61], [4.19, 3.57, 17.06], [4.22, 7.61, 17.09], [1.44, 5.84, 17.45], [1.47, 1.39, 17.48], [4.94, 0.91, 17.93], [2.31, 7.71, 18.18], [5.28, 6.36, 18.6], [2.45, 4.84, 19.15], [5.14, 3.49, 19.57], [2.11, 1.8, 19.81], [4.3, 1.32, 20.27], [4.27, 5.36, 20.3], [1.39, 3.6, 20.65], [1.36, 7.64, 20.68], [3.55, 7.16, 21.14], [0.52, 5.47, 21.38], [3.21, 4.12, 21.8], [0.38, 2.6, 22.35], [3.35, 1.25, 22.77], [0.73, 8.01, 23.05], [4.17, 7.57, 23.38], [4.21, 3.13, 23.47], [1.45, 1.34, 23.84], [1.45, 5.46, 23.9], [4.91, 4.92, 24.42], [2.31, 3.21, 24.65], [5.31, 1.92, 24.96], [2.48, 0.29, 25.53], [5.25, 7.39, 26.05], [2.19, 5.86, 26.31], [4.37, 5.33, 26.59], [4.31, 0.83, 26.55], [1.47, 7.67, 27.21], [1.41, 3.15, 26.96], [3.55, 2.66, 27.44], [0.51, 1.06, 27.61], [3.34, 8.35, 28.32], [3.85, 2.24, 50.95], [1.02, 2.24, 50.81], [1.02, 4.36, 48.98], [3.84, 4.36, 49.11], [3.84, 2.24, 46.71], [1.01, 2.23, 46.64], [1.01, 4.36, 44.67], [3.84, 4.36, 44.67], [3.84, 2.23, 42.56], [1.01, 2.23, 42.56], [1.01, 4.36, 40.45], [3.84, 4.36, 40.45], [3.84, 2.23, 38.34], [1.01, 2.23, 38.34], [1.01, 4.36, 36.23], [3.84, 4.36, 36.23], [3.84, 2.3, 34.07], [1.02, 2.32, 34.07], [1.04, 4.42, 31.92], [3.87, 4.33, 32.09], [3.79, 2.0, 29.67], [1.09, 2.43, 30.15], [3.85, 6.48, 50.95], [1.02, 6.48, 50.81], [1.02, 0.11, 48.98], [3.84, 0.12, 49.11], [3.84, 6.48, 46.71], [1.01, 6.48, 46.64], [1.01, 0.11, 44.67], [3.84, 0.11, 44.67], [3.84, 6.48, 42.56], [1.01, 6.48, 42.56], [1.01, 0.11, 40.45], [3.84, 0.11, 40.45], [3.84, 6.48, 38.34], [1.01, 6.48, 38.34], [1.01, 0.11, 36.23], [3.84, 0.11, 36.23], [3.85, 6.44, 34.06], [1.01, 6.54, 34.29], [0.99, 0.22, 31.84], [3.8, 8.43, 31.94], [3.77, 6.6, 29.86], [0.89, 6.61, 29.64]], "relaxed_positions_A": [[2.23, 5.74, 6.65], [4.98, 4.03, 6.88], [2.04, 2.29, 7.2], [4.13, 1.86, 7.6], [4.07, 5.79, 7.67], [1.28, 4.14, 7.77], [1.31, 7.99, 7.75], [3.53, 7.78, 8.27], [0.3, 6.04, 8.67], [3.04, 4.65, 9.17], [0.34, 3.17, 9.56], [3.41, 1.76, 9.92], [0.76, 0.1, 10.04], [4.25, 8.08, 10.62], [4.23, 3.64, 10.73], [1.45, 1.86, 10.99], [1.47, 5.86, 11.07], [4.93, 5.43, 11.58], [2.31, 3.71, 11.77], [5.28, 2.35, 12.18], [2.45, 0.83, 12.73], [5.14, 7.97, 13.15], [2.11, 6.28, 13.4], [4.3, 5.81, 13.86], [4.27, 1.36, 13.88], [1.39, 8.08, 14.24], [1.36, 3.63, 14.27], [3.55, 3.16, 14.73], [0.52, 1.46, 14.97], [3.21, 0.11, 15.39], [0.38, 7.08, 15.94], [3.35, 5.73, 16.36], [0.72, 4.04, 16.61], [4.19, 3.57, 17.06], [4.22, 7.61, 17.09], [1.44, 5.84, 17.45], [1.47, 1.39, 17.48], [4.94, 0.91, 17.93], [2.31, 7.71, 18.18], [5.28, 6.36, 18.6], [2.45, 4.84, 19.15], [5.14, 3.49, 19.57], [2.11, 1.8, 19.81], [4.3, 1.32, 20.27], [4.27, 5.36, 20.3], [1.39, 3.6, 20.65], [1.36, 7.64, 20.68], [3.55, 7.16, 21.14], [0.52, 5.47, 21.38], [3.21, 4.12, 21.8], [0.38, 2.6, 22.35], [3.35, 1.25, 22.77], [0.72, 8.07, 22.99], [4.2, 7.58, 23.42], [4.21, 3.12, 23.48], [1.45, 1.35, 23.87], [1.48, 5.41, 23.98], [4.93, 4.89, 24.43], [2.31, 3.22, 24.62], [5.28, 1.88, 24.95], [2.47, 0.26, 25.5], [5.25, 7.4, 25.98], [2.21, 5.86, 26.22], [4.36, 5.33, 26.6], [4.29, 0.82, 26.57], [1.46, 7.63, 27.19], [1.38, 3.12, 27.23], [3.55, 2.65, 27.44], [0.5, 1.03, 27.58], [3.33, 8.28, 28.24], [3.88, 2.25, 50.92], [1.05, 2.25, 50.78], [1.05, 4.37, 48.95], [3.88, 4.37, 49.08], [3.87, 2.25, 46.67], [1.04, 2.24, 46.61], [1.04, 4.37, 44.64], [3.87, 4.37, 44.64], [3.87, 2.24, 42.53], [1.04, 2.24, 42.53], [1.04, 4.37, 40.42], [3.87, 4.37, 40.42], [3.87, 2.24, 38.31], [1.04, 2.24, 38.31], [1.04, 4.37, 36.19], [3.87, 4.37, 36.19], [3.87, 2.32, 34.1], [1.04, 2.29, 33.95], [1.08, 4.46, 31.9], [3.92, 4.3, 32.02], [3.9, 2.01, 29.75], [1.19, 2.45, 30.11], [3.88, 6.5, 50.92], [1.05, 6.49, 50.78], [1.05, 0.12, 48.95], [3.88, 0.13, 49.08], [3.87, 6.49, 46.67], [1.04, 6.49, 46.61], [1.04, 0.12, 44.64], [3.87, 0.12, 44.64], [3.87, 6.49, 42.53], [1.04, 6.49, 42.53], [1.04, 0.12, 40.42], [3.87, 0.12, 40.42], [3.87, 6.49, 38.31], [1.04, 6.49, 38.31], [1.04, 0.12, 36.19], [3.87, 0.12, 36.19], [3.88, 6.45, 34.09], [1.05, 6.56, 34.2], [1.03, 0.23, 31.91], [3.84, 8.44, 31.91], [3.75, 6.57, 29.9], [0.87, 6.48, 29.46]], "largest_force_eV_per_A": 0.017}, "notes_on_the_results": {"warnings": ["Spin–orbit coupling may close or invert PbS's gap, so its edges may be out by a few tenths of an eV.", "In r²SCAN's narrower gaps the two crystals' bands overlap, so charge that passes between them may make the offsets too small.", "The comparison with measurements had no search of the whole zone, and took every spin–orbit shift from r²SCAN, so it doesn't test how the edges of Pb₂O₃ and PbS are found here."]}, "run_times": ["structure search with the learned potential PET-MAD and D3 (114 atoms): 210 s on 16 vCPUs (AMD EPYC).", "r²SCAN+rVV10 potentials and edges of a bulk crystal in our DFT code, 2 runs (2 to 20 atoms): 5 to 25 s each on 16 vCPUs (AMD EPYC, Intel Xeon).", "HSE06 band edges of a bulk crystal in our DFT code (20 atoms): 13 s on 60 vCPUs (AMD EPYC).", "HSE06 band edges of a bulk crystal in our DFT code (2 atoms): 8 s on 16 vCPUs (AMD EPYC).", "r²SCAN+rVV10 relaxation of a slab in our DFT code, 3 runs (44 to 114 atoms): 48 to 417 s each on 16 vCPUs (Intel Xeon).", "r²SCAN+rVV10 single point of a slab in our DFT code, 3 runs (44 to 114 atoms): 30 to 192 s each on 16 vCPUs (AMD EPYC, Intel Xeon).", "HSE06 band edges of Pb₂O₃, at listed points and over the zone, in our DFT code (20 atoms): 16 s on 16 vCPUs (AMD EPYC).", "HSE06 band edges of Pb₂O₃ over the zone, without and with spin–orbit coupling, each started from r²SCAN, in our DFT code (20 atoms): 426 s on 16 vCPUs (Intel Xeon).", "HSE06 band edges of PbS, at listed points and over the zone, in our DFT code (2 atoms): 9 s on 16 vCPUs (AMD EPYC).", "HSE06 band edges of PbS over the zone, without and with spin–orbit coupling, each started from r²SCAN, in our DFT code (2 atoms): 54 s on 16 vCPUs (Intel Xeon)."]}